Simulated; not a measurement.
{"series": "The 180° wall on (10-10), the zigzag inversion boundary IDB*, in AlN alloyed with Sc, in arrangement 2", "what_changes": "the share of its Al that is replaced", "about": "These values are gathered from the members' own records, and the series may have further members that aren't given here. A pair of members is compared in the methods that have both. The methods disagree on it if two put it in opposite orders, each by more than any stated margin, and it's otherwise too close to tell if one is within that margin. Signs are counted likewise. A percentage is null where the mean size is within the margin. Agreement between methods doesn't show that they're right.", "quantities": [{"quantity": "the wall's energy, in mJ/m²", "methods_and_checks": ["Plane-wave PAW DFT at 0 K in the DFT code. The structures are r²SCAN+rVV10's, and the other methods are single points on those, scaled to their own lattices. No directly measured wall energy was found to check these against."], "members": [{"member": "4.6%", "r²SCAN+rVV10": 221.0, "r²SCAN": 210.0, "PBEsol": 216.0, "LDA": 227.0, "HSE06": 212.0}, {"member": "8.3%", "r²SCAN+rVV10": 207.0, "r²SCAN": 196.0, "PBEsol": 203.0, "LDA": 213.0, "HSE06": 198.0}, {"member": "13.0%", "r²SCAN+rVV10": 202.0, "r²SCAN": 192.0, "PBEsol": 196.0, "LDA": 206.0, "HSE06": 192.0}, {"member": "16.7%", "r²SCAN+rVV10": 177.0, "r²SCAN": 167.0, "PBEsol": 173.0, "LDA": 182.0, "HSE06": 168.0}, {"member": "20.4%", "r²SCAN+rVV10": 163.0, "r²SCAN": 155.0, "PBEsol": 160.0, "LDA": 168.0, "HSE06": 154.0}, {"member": "25.0%", "r²SCAN+rVV10": 160.0, "r²SCAN": 152.0, "PBEsol": 152.0, "LDA": 161.0, "HSE06": 149.0}, {"member": "29.6%", "r²SCAN+rVV10": 156.0, "r²SCAN": 149.0, "PBEsol": 148.0, "LDA": 156.0, "HSE06": 146.0}, {"member": "33.3%", "r²SCAN+rVV10": 136.0, "r²SCAN": 129.0, "PBEsol": 131.0, "LDA": 138.0, "HSE06": 128.0}, {"member": "37.0%", "r²SCAN+rVV10": 130.0, "r²SCAN": 125.0, "PBEsol": 127.0, "LDA": 133.0, "HSE06": 123.0}, {"member": "41.7%", "r²SCAN+rVV10": 111.0, "r²SCAN": 107.0, "PBEsol": 109.0, "LDA": 114.0, "HSE06": 104.0}, {"member": "45.4%", "r²SCAN+rVV10": 90.0, "r²SCAN": 87.0, "PBEsol": 91.0, "LDA": 95.0, "HSE06": 84.0}, {"member": "50.0%", "r²SCAN+rVV10": 73.0, "r²SCAN": 71.0, "PBEsol": 72.0, "LDA": 76.0, "HSE06": 68.0}], "agreement": {"margin": 10.0, "all methods": {"on_each_member's_sign": {"agree": 12, "disagree": 0}, "on_each_pair's_order": {"agree": 61, "disagree": 0, "too_close_to_tell": 5}}, "r²SCAN against r²SCAN+rVV10": {"on_each_member's_sign": {"agree": 12, "disagree": 0}, "on_each_pair's_order": {"agree": 61, "disagree": 0, "too_close_to_tell": 5}, "mean_difference": -7.17, "mean_absolute_difference_as_percent_of_the_mean_size": 4.7, "mean_absolute_difference_in_changes_between_members_as_percent_of_their_mean_size": 6.7}, "PBEsol against r²SCAN+rVV10": {"on_each_member's_sign": {"agree": 12, "disagree": 0}, "on_each_pair's_order": {"agree": 61, "disagree": 0, "too_close_to_tell": 5}, "mean_difference": -4.0, "mean_absolute_difference_as_percent_of_the_mean_size": 2.7, "mean_absolute_difference_in_changes_between_members_as_percent_of_their_mean_size": 5.7}, "LDA against r²SCAN+rVV10": {"on_each_member's_sign": {"agree": 12, "disagree": 0}, "on_each_pair's_order": {"agree": 61, "disagree": 0, "too_close_to_tell": 5}, "mean_difference": 3.58, "mean_absolute_difference_as_percent_of_the_mean_size": 2.4, "mean_absolute_difference_in_changes_between_members_as_percent_of_their_mean_size": 4.1}, "HSE06 against r²SCAN+rVV10": {"on_each_member's_sign": {"agree": 12, "disagree": 0}, "on_each_pair's_order": {"agree": 61, "disagree": 0, "too_close_to_tell": 5}, "mean_difference": -8.33, "mean_absolute_difference_as_percent_of_the_mean_size": 5.5, "mean_absolute_difference_in_changes_between_members_as_percent_of_their_mean_size": 3.7}}}, {"quantity": "the mean barrier to one step of the wall, in mJ/m²", "methods_and_checks": ["Plane-wave PAW DFT at 0 K in the DFT code. The structures are r²SCAN+rVV10's, and the other methods are single points on those, scaled to their own lattices. These barriers are for a periodic cell, and none has been checked against a measurement. In AlN eight defects' effects on one changed by 100% of their mean size, on average, in a cell of twice the area. The wall was held flat, so that all the rows of atoms in one plane reverse together. A wall that moves row by row meets lower barriers."], "members": [{"member": "4.6%", "r²SCAN+rVV10": 534.0, "r²SCAN": 533.0, "PBEsol": 487.0, "LDA": 513.0, "HSE06": 527.0}, {"member": "8.3%", "r²SCAN+rVV10": 526.0, "r²SCAN": 525.0, "PBEsol": 477.0, "LDA": 504.0, "HSE06": 518.0}, {"member": "13.0%", "r²SCAN+rVV10": 446.0, "r²SCAN": 445.0, "PBEsol": 406.0, "LDA": 428.0, "HSE06": 440.0}, {"member": "16.7%", "r²SCAN+rVV10": 440.0, "r²SCAN": 440.0, "PBEsol": 396.0, "LDA": 417.0, "HSE06": 433.0}, {"member": "20.4%", "r²SCAN+rVV10": 389.0, "r²SCAN": 390.0, "PBEsol": 350.0, "LDA": 366.0, "HSE06": 383.0}, {"member": "25.0%", "r²SCAN+rVV10": 357.0, "r²SCAN": 358.0, "PBEsol": 321.0, "LDA": 336.0, "HSE06": 352.0}, {"member": "29.6%", "r²SCAN+rVV10": 371.0, "r²SCAN": 371.0, "PBEsol": 330.0, "LDA": 345.0, "HSE06": 365.0}, {"member": "33.3%", "r²SCAN+rVV10": 349.0, "r²SCAN": 350.0, "PBEsol": 308.0, "LDA": 323.0, "HSE06": 342.0}, {"member": "37.0%", "r²SCAN+rVV10": 333.0, "r²SCAN": 334.0, "PBEsol": 292.0, "LDA": 306.0, "HSE06": 327.0}, {"member": "41.7%", "r²SCAN+rVV10": 280.0, "r²SCAN": 281.0, "PBEsol": 243.0, "LDA": 254.0, "HSE06": 274.0}, {"member": "45.4%", "r²SCAN+rVV10": 224.0, "r²SCAN": 226.0, "PBEsol": 194.0, "LDA": 204.0, "HSE06": 220.0}, {"member": "50.0%", "r²SCAN+rVV10": 169.0, "r²SCAN": 172.0, "PBEsol": 143.0, "LDA": 150.0, "HSE06": 166.0}], "agreement": {"margin": 10.0, "all methods": {"on_each_member's_sign": {"agree": 12, "disagree": 0}, "on_each_pair's_order": {"agree": 62, "disagree": 0, "too_close_to_tell": 4}}, "r²SCAN against r²SCAN+rVV10": {"on_each_member's_sign": {"agree": 12, "disagree": 0}, "on_each_pair's_order": {"agree": 63, "disagree": 0, "too_close_to_tell": 3}, "mean_difference": 0.583, "mean_absolute_difference_as_percent_of_the_mean_size": 0.3, "mean_absolute_difference_in_changes_between_members_as_percent_of_their_mean_size": 1.1}, "PBEsol against r²SCAN+rVV10": {"on_each_member's_sign": {"agree": 12, "disagree": 0}, "on_each_pair's_order": {"agree": 62, "disagree": 0, "too_close_to_tell": 4}, "mean_difference": -39.2, "mean_absolute_difference_as_percent_of_the_mean_size": 10.7, "mean_absolute_difference_in_changes_between_members_as_percent_of_their_mean_size": 5.7}, "LDA against r²SCAN+rVV10": {"on_each_member's_sign": {"agree": 12, "disagree": 0}, "on_each_pair's_order": {"agree": 62, "disagree": 0, "too_close_to_tell": 4}, "mean_difference": -22.7, "mean_absolute_difference_as_percent_of_the_mean_size": 6.2, "mean_absolute_difference_in_changes_between_members_as_percent_of_their_mean_size": 2.8}, "HSE06 against r²SCAN+rVV10": {"on_each_member's_sign": {"agree": 12, "disagree": 0}, "on_each_pair's_order": {"agree": 63, "disagree": 0, "too_close_to_tell": 3}, "mean_difference": -5.92, "mean_absolute_difference_as_percent_of_the_mean_size": 1.6, "mean_absolute_difference_in_changes_between_members_as_percent_of_their_mean_size": 1.2}}}]}